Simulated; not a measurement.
{"material": "Fd-3m CoAl₂O₄(100) on P2₁/c Ca₃WO₆(001)", "family": "junctions of semiconductors and insulators", "design": {"substrate": "Ca3WO6", "film": "CoAl2O4", "fit": 1}, "method": "One abrupt interface between two stoichiometric slabs in vacuum, at 0 K, with the film strained to the substrate. Indices are on the axes of each space group's standard setting. Each crystal was relaxed beforehand in r²SCAN+rVV10 in VASP. The learned potential PET-MAD ranked its faces and endings, and with D3 chose the arrangement, and but for magnetic metals and some other magnets set the film's thinning and inner displacements and each slab's far face, which DFT holds as they are. r²SCAN+rVV10 in our DFT code (PAW, 480 eV, dipole correction) relaxed up to 6 Å on each side of the interface, and the same atoms of each slab alone, for up to three pairs of endings. The values are those of the pair with the highest work of separation less the cost of its two cuts, which is the potential's less what the bare slabs gain in DFT. Band edges are those of the unstrained bulk crystals in HSE06, plus any spin–orbit shift from r²SCAN in VASP, lined up by the atoms' potentials in each slab's middle, and followed to the interface along any field there.", "check_against_measurements": {"summary": "The valence offsets were compared with published measurements on 103 pairs, whatever face was measured, and the conduction offsets on 40, many of them derived from measured gaps. They were 0.91 and 0.93 eV off (root mean square). Half of the valence offsets were within 0.38 eV, but 19 missed by over 1 eV, and the worst by 3.9 eV. Sorted afterwards, those with a face that is said to be made neutral by a partly filled plane, or with a warning of a field, did no better than predicting no change, and those with a gap of over 6 eV were about 1.2 eV off. The work and the dipole are unchecked. About a fifth of the library was added after this comparison: most of its magnets, ordered alloys and semimetals, every crystal of over 24 atoms, and those with Pr, Nd or a noble gas.", "properties": {"valence offset": {"bar": "missed, with a mean error in a change of 0.92 eV, against a bar of 0.35 and 1.76 for predicting no change", "least_change_taken_as_resolved": "0.95 eV"}, "conduction offset": {"bar": "missed, with a mean error in a change of 0.70 eV, against a bar of 0.35 and 1.42 for predicting no change", "least_change_taken_as_resolved": "0.95 eV"}}}, "known_limit": "Our DFT code often warns that a k-mesh, which is shifted off Γ, lacks the crystal's symmetry. For 107 bulk crystals with that warning, the HSE06 gaps were within 0.1 eV of VASP's. Its effect on the slabs is untested.", "warnings": ["HSE06 can miss a magnet's gap by over 1 eV. It makes those of iron(III)'s and chromium(III)'s oxides too wide, and those of manganese(II)'s compounds too narrow.", "Nothing tests how far the two crystals would react in time, or whether this interface could be grown. Other faces, endings or oxygen contents can give very different values."], "caution": "Some of these results are doubtful; see the notes after them.", "substrate": {"formula": "Ca3WO6", "space_group": "P2_1/c", "lattice_lengths_A": [5.518, 5.811, 9.664], "face": "(001)", "cells_in_the_ending": 1, "outer_planes_before_relaxing": "Ca₂O, O at 0.4 Å, O₂ at 1.7 Å, CaW at 2.2 Å", "on_the_relaxed_bare_face": "each element's outermost atom lies at a depth of 0.0 Å for O, 0.3 Å for Ca and 2.1 Å for W", "hse06_gap_eV": 4.62, "r2scan_rvv10_gap_without_spin_orbit_coupling_eV": 3.63, "spin_orbit_coupling_included": true, "bare_ionisation_energy_eV": 6.13, "bare_electron_affinity_eV": 1.51}, "film": {"formula": "CoAl2O4", "space_group": "Fd-3m", "lattice_lengths_A": [8.068, 8.068, 8.068], "face": "(100)", "cells_in_the_ending": 1, "outer_planes_before_relaxing": "AlO₂, Co at 1.1 Å, Al₂O₄ at 2.1 Å (the cut goes through a plane of Al₂O₄, and leaves it partly filled, with AlO₂)", "on_the_relaxed_bare_face": "each element's outermost atom lies at a depth of 0.0 Å for O, 0.5 Å for Al and 1.4 Å for Co", "space_group_note": "The group is that without the spins. The cell was relaxed in a magnetic order of lower symmetry.", "note": "The lattice lengths are the unstrained crystal's, and the bare levels the strained film's.", "hse06_gap_eV": 5.09, "r2scan_rvv10_gap_without_spin_orbit_coupling_eV": 2.26, "spin_orbit_coupling_included": false, "bare_ionisation_energy_eV": 7.93, "bare_electron_affinity_eV": 2.84}, "fit": "1 cell of CoAl₂O₄(100) on 1 of Ca₃WO₆(001), with [01-1] along [100], in 32.1 Å² and 113 atoms; the film is strained by +1.9% and −3.3% in the plane and +0.9% along its normal", "values": {"valence_offset_eV": 0.56, "conduction_offset_eV": 1.03, "work_of_separation_J_per_m2": 3.12, "shortest_distance_across_A": 1.72, "interface_dipole_eV": 2.36, "alignment": "staggered (type II), with the lower conduction edge in Ca₃WO₆ and the higher valence edge in CoAl₂O₄"}, "standard_errors": {}, "definitions": {"valence_offset_eV": "The film's valence edge less the substrate's.", "conduction_offset_eV": "The film's conduction edge less the substrate's.", "work_of_separation_J_per_m2": "The energy to part the interface into two relaxed slabs, with the film still strained.", "shortest_distance_across_A": "The shortest distance between an atom of the substrate and one of the film.", "interface_dipole_eV": "How far joining raises the film's levels against the substrate's, from where a common vacuum level puts them."}, "search": ["the learned potential PET-MAD, with D3's dispersion, relaxed 128 placings of 4 pairs of endings, and has a work of separation of 3.16 J/m² for this one", "Ca₃WO₆ ends, before relaxing and in one cell of its face, in Ca₂O, O at 0.4 Å, O₂ at 1.7 Å, CaW at 2.2 Å", "CoAl₂O₄ ends, before relaxing and in one cell of its face, in AlO₂, Co at 1.1 Å, Al₂O₄ at 2.1 Å (the cut goes through a plane of Al₂O₄, and leaves it partly filled, with AlO₂)", "the potential has no spin, and was given Zn in place of Co"], "other_endings": ["in the same DFT with CoAl₂O₄ ending in another arrangement of the same planes, which ranks 0.68 J/m² behind: valence offset −0.51 eV, conduction offset −0.04 eV, dipole +1.13 eV and work of separation 2.47 J/m², with a bare ionisation energy of 7.78 eV for CoAl₂O₄ and Al–O nearest across (its joined cell's furthest atom, of O, moved 1.00 Å; less sure, for next to no gap in the joined cell, states deep in a bare slab's gap and a rearranged bare slab)", "in the same DFT with Ca₃WO₆ ending in O₂, CaW at 0.6 Å, O₂ at 1.1 Å, Ca₂O at 2.5 Å and CoAl₂O₄ ending in another arrangement of the same planes, which ranks 1.02 J/m² behind: valence offset −0.22 eV, conduction offset +0.25 eV, dipole +0.56 eV and work of separation 2.13 J/m², with a bare ionisation energy of 7.00 eV for Ca₃WO₆, a bare ionisation energy of 7.78 eV for CoAl₂O₄ and Al–O nearest across (its joined cell's furthest atom, of O, moved 2.18 Å; less sure, for next to no gap in the joined cell, states deep in a bare slab's gap, a rearranged joined cell and a rearranged bare slab)"], "bonding": "shortest distance across 1.72 Å (Al–O, the film's atom first); contacts within 1.17 times their covalent radii and 0.7 Å of both atoms' shortest: Al–O 3.1 per nm² at 1.72 Å, Co–O 3.1 per nm² at 1.90 Å, O–Ca 12.5 per nm² at 2.26–2.64 Å", "magnetism": ["bulk CoAl₂O₄ is antiferromagnetic, with 2.6 µB on Co, which came lowest from 2 collinear starts in VASP's r²SCAN before it was relaxed, by 16 meV for each magnetic atom; longer and non-collinear orders weren't tried, and the real crystal's may differ", "in our DFT code's spheres, which differ from VASP's, its magnetic atoms nearest the interface have 2.4 µB on Co, against 2.3 µB on Co at the bare face; inside the slab they have 2.4 µB on Co", "CoAl₂O₄'s cells are counted as magnetic ones, and its slab's moments needn't cancel", "with spins started as in the bulk, the joined cell has 3.0 µB, and its parts 3.0"], "moments_of_the_structures_atoms_bohr_magnetons": [0.0, 0.0, 0.0, 0.0, -0.0, -0.0, -0.0, -0.0, -0.0, -0.0, -0.0, -0.0, 0.0, -0.0, 0.0, 0.0, 0.0, 0.0, -0.0, -0.0, 0.0, -0.0, 0.0, -0.0, 0.0, 0.0, 0.0, 0.0, 0.0, 0.0, 0.0, 0.0, 0.0, 0.0, 0.0, 0.0, 0.0, 0.0, 0.0, 0.0, 0.0, 0.0, 0.0, -0.0, 0.0, 0.0, 0.0, 0.0, 0.0, 0.08, 0.12, 0.0, 0.06, 2.34, -0.05, -0.06, -0.0, -0.0, 0.05, 0.05, -2.39, 0.05, 0.05, -0.0, -0.0, -0.06, -0.06, 2.4, -0.06, -0.06, -0.0, -0.0, 0.06, 0.06, -2.41, 0.05, 0.05, -0.0, -0.0, -0.05, -0.05, 2.41, -0.06, -0.06, 0.0, 0.0, 0.06, 0.06, -2.41, 0.05, 0.05, 0.0, 0.0, -0.05, -0.05, 2.41, -0.06, -0.06, -0.0, -0.0, 0.06, 0.06, -2.39, 0.04, 0.05, 0.0, -0.0, -0.04, -0.06, 2.39, -0.0, 0.0, 0.05], "structure": {"cell_A": [[5.518, 0.0, 0.0], [0.0, 5.811, 0.0], [0.0, 0.0, 51.84]], "symbols": "O O Ca W O O O Ca Ca O O O Ca W O O O Ca Ca O O O Ca W O O O Ca Ca O O O Ca W O O O Ca Ca O O O Ca W O O O Ca Ca O O Al O Co O O Al Al O O Co O O Al Al O O Co O O Al Al O O Co O O Al Al O O Co O O Al Al O O Co O O Al Al O O Co O O Al Al O O Co O O Al Al O O Co O Al O", "substrate_atoms": 50, "positions_from_the_learned_potential_A": [[0.95, 4.42, 6.57], [1.64, 1.13, 7.1], [2.79, 3.07, 7.14], [0.29, 5.8, 7.54], [4.19, 4.71, 7.85], [4.6, 1.49, 7.74], [0.9, 5.41, 9.21], [3.06, 0.41, 9.2], [5.45, 3.16, 9.26], [2.24, 2.67, 9.45], [3.8, 4.5, 10.74], [4.4, 1.84, 10.82], [0.09, 5.79, 11.33], [2.84, 2.92, 11.26], [1.28, 3.92, 11.68], [1.94, 1.3, 11.84], [3.49, 3.22, 13.07], [0.18, 2.56, 13.22], [2.75, 5.46, 13.32], [4.96, 0.31, 13.46], [0.99, 4.21, 14.69], [1.65, 1.02, 14.86], [2.83, 2.91, 15.26], [0.07, 0.0, 15.26], [4.02, 4.8, 15.66], [4.67, 1.6, 15.83], [0.7, 5.5, 17.05], [2.91, 0.35, 17.2], [5.49, 3.25, 17.3], [2.18, 2.59, 17.45], [3.73, 4.51, 18.68], [4.38, 1.89, 18.84], [0.05, 0.0, 19.24], [2.81, 2.91, 19.24], [1.24, 3.92, 19.65], [1.89, 1.3, 19.81], [3.43, 3.22, 21.04], [0.13, 2.55, 21.19], [2.7, 5.49, 21.29], [4.92, 0.27, 21.43], [0.94, 4.2, 22.65], [1.55, 1.11, 22.77], [2.78, 2.92, 23.16], [0.04, 0.03, 23.26], [3.98, 4.78, 23.7], [4.56, 1.6, 23.75], [0.77, 5.49, 24.94], [2.98, 0.32, 25.37], [5.37, 3.37, 25.13], [4.22, 1.81, 26.53], [5.45, 0.21, 45.27], [0.26, 4.67, 44.37], [1.17, 3.22, 44.66], [0.0, 1.71, 44.21], [1.37, 4.85, 42.88], [3.88, 4.64, 43.22], [2.69, 0.32, 42.8], [2.43, 3.21, 43.11], [3.83, 1.8, 42.99], [1.39, 1.68, 42.71], [5.24, 4.74, 41.74], [2.64, 3.1, 41.07], [2.73, 0.51, 40.96], [1.29, 1.8, 40.88], [4.03, 1.86, 40.92], [5.39, 0.55, 40.74], [5.41, 3.11, 40.76], [2.63, 4.67, 39.92], [4.15, 1.85, 38.98], [1.13, 1.81, 38.98], [5.4, 3.28, 38.85], [5.4, 0.38, 38.85], [1.12, 4.72, 38.73], [4.15, 4.75, 38.73], [2.64, 1.83, 37.78], [5.41, 0.22, 36.96], [5.38, 3.44, 36.96], [4.02, 4.74, 36.82], [1.26, 4.73, 36.82], [2.62, 3.44, 36.68], [2.66, 0.22, 36.68], [5.4, 1.83, 35.85], [1.39, 4.76, 34.91], [3.88, 4.72, 34.91], [2.64, 0.38, 34.78], [2.64, 3.28, 34.78], [3.88, 1.81, 34.66], [1.39, 1.85, 34.66], [5.4, 4.74, 33.71], [2.66, 3.12, 32.88], [2.62, 0.54, 32.88], [1.26, 1.83, 32.75], [4.02, 1.83, 32.75], [5.38, 0.54, 32.61], [5.41, 3.12, 32.61], [2.72, 4.73, 31.81], [4.16, 1.83, 30.82], [1.12, 1.82, 30.83], [5.38, 3.28, 30.7], [5.39, 0.38, 30.72], [1.13, 4.73, 30.71], [4.18, 4.75, 30.55], [2.65, 1.7, 29.66], [5.5, 0.2, 28.76], [5.5, 3.47, 28.77], [4.08, 4.81, 28.52], [1.36, 4.73, 28.92], [2.66, 3.41, 28.64], [2.63, 0.13, 28.56], [0.27, 1.77, 27.6], [3.89, 4.48, 26.68], [3.02, 2.96, 26.95], [1.58, 2.39, 26.19]], "relaxed_positions_A": [[0.95, 4.42, 6.57], [1.64, 1.13, 7.1], [2.79, 3.07, 7.14], [0.29, 5.8, 7.54], [4.19, 4.71, 7.85], [4.6, 1.49, 7.74], [0.9, 5.41, 9.21], [3.06, 0.41, 9.2], [5.45, 3.16, 9.26], [2.24, 2.67, 9.45], [3.8, 4.5, 10.74], [4.4, 1.84, 10.82], [0.09, 5.79, 11.33], [2.84, 2.92, 11.26], [1.28, 3.92, 11.68], [1.94, 1.3, 11.84], [3.49, 3.22, 13.07], [0.18, 2.56, 13.22], [2.75, 5.46, 13.32], [4.96, 0.31, 13.46], [0.99, 4.21, 14.69], [1.65, 1.02, 14.86], [2.83, 2.91, 15.26], [0.07, 0.0, 15.26], [4.02, 4.8, 15.66], [4.67, 1.6, 15.83], [0.7, 5.5, 17.05], [2.91, 0.35, 17.2], [5.49, 3.25, 17.3], [2.18, 2.59, 17.45], [3.73, 4.51, 18.68], [4.38, 1.89, 18.84], [0.05, 0.0, 19.24], [2.81, 2.91, 19.24], [1.24, 3.92, 19.65], [1.89, 1.3, 19.81], [3.43, 3.22, 21.05], [0.13, 2.55, 21.17], [2.7, 5.49, 21.29], [4.92, 0.28, 21.43], [0.94, 4.2, 22.65], [1.55, 1.11, 22.77], [2.78, 2.92, 23.16], [0.04, 0.04, 23.26], [3.97, 4.79, 23.69], [4.56, 1.61, 23.76], [0.77, 5.49, 24.94], [2.98, 0.31, 25.37], [5.38, 3.37, 25.11], [4.23, 1.8, 26.55], [5.44, 0.21, 45.28], [0.25, 4.67, 44.38], [1.16, 3.22, 44.68], [-0.01, 1.71, 44.23], [1.36, 4.85, 42.89], [3.87, 4.63, 43.23], [2.68, 0.32, 42.81], [2.42, 3.21, 43.12], [3.82, 1.8, 43.0], [1.37, 1.67, 42.72], [5.23, 4.74, 41.75], [2.63, 3.1, 41.08], [2.72, 0.51, 40.97], [1.27, 1.79, 40.89], [4.02, 1.86, 40.93], [5.38, 0.54, 40.75], [5.39, 3.11, 40.77], [2.62, 4.67, 39.93], [4.14, 1.85, 38.99], [1.11, 1.81, 38.99], [5.39, 3.28, 38.87], [5.38, 0.37, 38.87], [1.11, 4.71, 38.74], [4.14, 4.75, 38.74], [2.63, 1.83, 37.79], [5.4, 0.21, 36.97], [5.37, 3.44, 36.97], [4.01, 4.73, 36.83], [1.25, 4.73, 36.83], [2.61, 3.44, 36.69], [2.64, 0.21, 36.69], [5.39, 1.83, 35.87], [1.38, 4.75, 34.92], [3.87, 4.71, 34.92], [2.63, 0.37, 34.79], [2.63, 3.28, 34.79], [3.87, 1.81, 34.67], [1.38, 1.84, 34.67], [5.39, 4.73, 33.72], [2.64, 3.12, 32.9], [2.61, 0.53, 32.9], [1.25, 1.83, 32.76], [4.01, 1.83, 32.76], [5.37, 0.53, 32.62], [5.4, 3.12, 32.62], [2.72, 4.73, 31.81], [4.15, 1.83, 30.83], [1.12, 1.82, 30.84], [5.38, 3.27, 30.7], [5.38, 0.38, 30.73], [1.12, 4.73, 30.71], [4.19, 4.74, 30.55], [2.63, 1.7, 29.63], [5.5, 0.2, 28.78], [5.51, 3.46, 28.78], [4.09, 4.81, 28.52], [1.36, 4.72, 28.92], [2.67, 3.42, 28.64], [2.63, 0.11, 28.55], [0.29, 1.77, 27.6], [3.9, 4.47, 26.68], [3.03, 2.96, 26.95], [1.6, 2.41, 26.18]], "largest_force_eV_per_A": 0.074}, "notes_on_the_results": {"warnings": ["Alone, the slab of CoAl₂O₄ has states deep in its gap, as a face that isn't fully reconstructed does. Its bare levels, the dipole and the work may therefore be far from a real surface's, and so may the line-up where the crystals hardly bond.", "The joined cell has rearranged, moving an atom of O in Ca₃WO₆ by 2.5 Å, and another search could end elsewhere."]}, "run_times": ["structure search with the learned potential PET-MAD and D3 (113 atoms): 539 s on 16 vCPUs (AMD EPYC).", "r²SCAN+rVV10 potentials and edges of a bulk crystal in our DFT code, 2 runs (14 to 20 atoms): 10 s each on 16 vCPUs (AMD EPYC, Intel Xeon).", "HSE06 band edges of a bulk crystal in our DFT code (20 atoms): 14 s on 60 vCPUs (Intel Xeon).", "HSE06 band edges of a bulk crystal in our DFT code (14 atoms): 35 s on 16 vCPUs (AMD EPYC).", "r²SCAN+rVV10 relaxation of a slab in our DFT code, 7 runs (50 to 113 atoms): 41 to 1,231 s each on 16 vCPUs (Intel Xeon).", "r²SCAN+rVV10 single point of a slab in our DFT code, 7 runs (50 to 113 atoms): 36 to 246 s each on 16 vCPUs (Intel Xeon)."]}